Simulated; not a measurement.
{"material": "P3₁21 Te(10-10) on Cmc2₁ Al₄CO₄(010)", "family": "junctions of semiconductors and insulators", "design": {"substrate": "Al4CO4", "film": "Te", "fit": 1}, "method": "One abrupt interface between two stoichiometric slabs in vacuum, at 0 K, with the film strained to the substrate. Indices are on the axes of each space group's standard setting. Each crystal was relaxed beforehand in r²SCAN+rVV10 in VASP. The learned potential PET-MAD ranked its faces and endings, and with D3 chose the arrangement, and but for magnetic metals and some other magnets set the film's thinning and inner displacements and each slab's far face, which DFT holds as they are. r²SCAN+rVV10 in our DFT code (PAW, 480 eV, dipole correction) relaxed up to 6 Å on each side of the interface, and the same atoms of each slab alone, for up to three pairs of endings. The values are those of the pair with the highest work of separation less the cost of its two cuts, which is the potential's less what the bare slabs gain in DFT. Band edges are those of the unstrained bulk crystals in HSE06, plus any spin–orbit shift from r²SCAN in VASP, lined up by the atoms' potentials in each slab's middle, and followed to the interface along any field there.", "check_against_measurements": {"summary": "The valence offsets were compared with published measurements on 103 pairs, whatever face was measured, and the conduction offsets on 40, many of them derived from measured gaps. They were 0.91 and 0.93 eV off (root mean square). Half of the valence offsets were within 0.38 eV, but 19 missed by over 1 eV, and the worst by 3.9 eV. Sorted afterwards, those with a face that is said to be made neutral by a partly filled plane, or with a warning of a field, did no better than predicting no change, and those with a gap of over 6 eV were about 1.2 eV off. The work and the dipole are unchecked. About a fifth of the library was added after this comparison: most of its magnets, ordered alloys and semimetals, every crystal of over 24 atoms, and those with Pr, Nd or a noble gas.", "properties": {"valence offset": {"bar": "missed, with a mean error in a change of 0.92 eV, against a bar of 0.35 and 1.76 for predicting no change", "least_change_taken_as_resolved": "0.95 eV"}, "conduction offset": {"bar": "missed, with a mean error in a change of 0.70 eV, against a bar of 0.35 and 1.42 for predicting no change", "least_change_taken_as_resolved": "0.95 eV"}}}, "warnings": ["Nothing tests how far the two crystals would react in time, or whether this interface could be grown. Other faces, endings or oxygen contents can give very different values."], "caution": "Some of these results are doubtful; see the notes after them.", "substrate": {"formula": "Al4CO4", "space_group": "Cmc2_1", "lattice_lengths_A": [5.732, 8.5, 9.073], "face": "(010)", "cells_in_the_ending": 1, "outer_planes_before_relaxing": "O, Al₂C at 1.1 Å, Al at 1.7 Å, AlO₃ at 2.1 Å", "on_the_relaxed_bare_face": "each element's outermost atom lies at a depth of 0.0 Å for O, 0.5 Å for C and 0.8 Å for Al", "hse06_gap_eV": 5.21, "r2scan_rvv10_gap_without_spin_orbit_coupling_eV": 4.27, "spin_orbit_coupling_included": false, "bare_ionisation_energy_eV": 8.25, "bare_electron_affinity_eV": 3.04}, "film": {"formula": "Te", "space_group": "P3_121", "lattice_lengths_A": [4.467, 4.467, 5.95], "face": "(10-10)", "cells_in_the_ending": 1, "outer_planes_before_relaxing": "Te, Te at 1.0 Å, Te at 2.1 Å", "note": "The lattice lengths are the unstrained crystal's, and the bare levels the strained film's.", "hse06_gap_eV": 0.41, "r2scan_rvv10_gap_without_spin_orbit_coupling_eV": 0.34, "spin_orbit_coupling_included": true, "bare_ionisation_energy_eV": 4.65, "bare_electron_affinity_eV": 4.24}, "fit": "2 cells of Te(10-10) on 1 of Al₄CO₄(010), with [0001] along [100], in 52.0 Å² and 126 atoms; the film is strained by +1.6% and −3.7% in the plane and +2.4% along its normal", "values": {"valence_offset_eV": 2.47, "conduction_offset_eV": -2.32, "work_of_separation_J_per_m2": 0.58, "shortest_distance_across_A": 2.16, "interface_dipole_eV": -1.13, "alignment": "straddling (type I), with the lower conduction edge in Te and the higher valence edge in Te"}, "standard_errors": {}, "definitions": {"valence_offset_eV": "The film's valence edge less the substrate's.", "conduction_offset_eV": "The film's conduction edge less the substrate's.", "work_of_separation_J_per_m2": "The energy to part the interface into two relaxed slabs, with the film still strained.", "shortest_distance_across_A": "The shortest distance between an atom of the substrate and one of the film.", "interface_dipole_eV": "How far joining raises the film's levels against the substrate's, from where a common vacuum level puts them."}, "search": ["the learned potential PET-MAD, with D3's dispersion, relaxed 32 placings, and has a work of separation of 0.67 J/m² for this one", "Al₄CO₄ ends, before relaxing and in one cell of its face, in O, Al₂C at 1.1 Å, Al at 1.7 Å, AlO₃ at 2.1 Å", "Te ends, before relaxing and in one cell of its face, in Te, Te at 1.0 Å, Te at 2.1 Å", "Te is chiral, and the search may have laid it in either hand"], "other_endings": [], "bonding": "shortest distance across 2.16 Å (Te–C, the film's atom first); contacts within 1.17 times their covalent radii and 0.7 Å of both atoms' shortest: Te–C 1.9 per nm² at 2.16 Å, Te–Al 5.8 per nm² at 2.69–3.03 Å", "structure": {"cell_A": [[5.732, 0.0, 0.0], [0.0, 9.073, 0.0], [0.0, 0.0, 57.6]], "symbols": "O C Al Al Al O O Al O O Al O O Al Al Al O C C O Al Al Al O O Al O O Al O O Al Al Al O C C O Al Al Al O O Al O O Al O O Al Al Al O C C O Al Al Al O O Al O O Al O O Al Al Al O C C O Al Al Al O O Al O O Al O O Al Al Al C O Te Te Te Te Te Te Te Te Te Te Te Te Te Te Te Te Te Te Te Te Te Te Te Te Te Te Te Te Te Te Te Te Te Te Te Te", "substrate_atoms": 90, "positions_from_the_learned_potential_A": [[2.86, 0.69, 6.53], [5.73, 2.74, 7.05], [4.2, 1.73, 7.31], [1.53, 1.73, 7.31], [2.86, 8.58, 7.99], [4.37, 0.25, 8.41], [1.36, 0.25, 8.41], [0.0, 4.03, 8.35], [2.86, 2.65, 8.14], [2.86, 7.09, 8.96], [5.73, 9.03, 9.42], [1.37, 4.74, 9.25], [4.36, 4.73, 9.26], [2.86, 3.7, 9.53], [1.55, 6.36, 10.04], [4.18, 6.36, 10.04], [5.73, 1.39, 10.47], [5.73, 7.39, 10.44], [2.86, 2.95, 11.33], [2.86, 5.92, 11.25], [1.32, 1.9, 11.62], [4.41, 1.9, 11.62], [0.0, 8.34, 12.14], [1.46, 0.3, 12.44], [4.27, 0.3, 12.44], [2.87, 4.53, 12.48], [0.0, 2.71, 12.5], [0.0, 7.24, 13.5], [2.87, 9.06, 13.52], [4.27, 4.84, 13.56], [1.46, 4.84, 13.56], [0.0, 3.8, 13.87], [4.42, 6.43, 14.4], [1.31, 6.43, 14.4], [2.87, 1.41, 14.65], [2.87, 7.48, 14.66], [0.0, 2.94, 15.6], [0.0, 5.94, 15.6], [4.18, 1.9, 15.85], [1.55, 1.9, 15.85], [2.87, 8.34, 16.39], [4.33, 0.3, 16.69], [1.4, 0.3, 16.69], [0.0, 4.53, 16.73], [2.87, 2.71, 16.75], [2.87, 7.24, 17.75], [0.0, 9.06, 17.77], [1.4, 4.84, 17.81], [4.33, 4.84, 17.81], [2.87, 3.8, 18.12], [1.55, 6.43, 18.65], [4.18, 6.43, 18.65], [0.0, 1.41, 18.9], [0.0, 7.48, 18.91], [2.87, 2.94, 19.84], [2.87, 5.94, 19.85], [1.31, 1.9, 20.1], [4.42, 1.9, 20.1], [0.0, 8.34, 20.64], [1.46, 0.3, 20.94], [4.27, 0.3, 20.94], [2.87, 4.53, 20.98], [0.0, 2.71, 21.0], [0.0, 7.24, 22.0], [2.87, 9.06, 22.02], [4.27, 4.84, 22.06], [1.46, 4.84, 22.06], [5.73, 3.79, 22.36], [4.42, 6.43, 22.9], [1.31, 6.43, 22.91], [2.87, 1.38, 23.22], [2.87, 7.48, 23.16], [5.72, 2.87, 24.05], [5.72, 5.93, 24.07], [4.16, 1.86, 24.44], [1.54, 1.86, 24.43], [2.86, 8.3, 24.92], [4.33, 0.25, 25.28], [1.35, 0.2, 25.15], [5.68, 4.46, 25.13], [2.85, 2.62, 25.43], [2.78, 7.26, 26.31], [0.01, 8.99, 26.33], [1.34, 4.8, 26.13], [4.25, 4.81, 26.08], [2.8, 3.88, 26.73], [1.49, 6.28, 27.12], [4.07, 6.27, 27.08], [5.64, 7.33, 27.39], [2.77, 5.44, 28.03], [1.14, 5.09, 51.07], [3.1, 6.8, 50.12], [5.0, 5.02, 48.98], [1.28, 7.28, 47.04], [3.22, 4.54, 45.99], [5.13, 7.27, 44.94], [1.31, 5.0, 43.08], [3.22, 6.81, 42.03], [5.13, 5.0, 40.97], [1.31, 7.27, 39.12], [3.22, 4.54, 38.07], [5.13, 7.27, 37.01], [1.31, 5.0, 35.16], [3.22, 6.81, 34.11], [5.18, 4.92, 33.05], [1.64, 7.48, 31.4], [4.41, 3.12, 29.01], [5.2, 7.52, 29.53], [1.14, 0.55, 51.07], [3.1, 2.26, 50.12], [5.0, 0.48, 48.98], [1.28, 2.74, 47.04], [3.22, 0.0, 45.99], [5.13, 2.73, 44.94], [1.31, 0.46, 43.08], [3.22, 2.27, 42.03], [5.13, 0.46, 40.97], [1.31, 2.73, 39.12], [3.22, 0.0, 38.07], [5.13, 2.73, 37.01], [1.31, 0.46, 35.16], [3.22, 2.27, 34.11], [5.21, 0.4, 32.93], [1.99, 3.06, 31.69], [3.27, 0.69, 30.38], [0.83, 1.87, 27.95]], "relaxed_positions_A": [[2.86, 0.69, 6.53], [5.73, 2.74, 7.05], [4.2, 1.73, 7.31], [1.53, 1.73, 7.31], [2.86, 8.58, 7.99], [4.37, 0.25, 8.41], [1.36, 0.25, 8.41], [0.0, 4.03, 8.35], [2.86, 2.65, 8.14], [2.86, 7.09, 8.96], [5.73, 9.03, 9.42], [1.37, 4.74, 9.25], [4.36, 4.73, 9.26], [2.86, 3.7, 9.53], [1.55, 6.36, 10.04], [4.18, 6.36, 10.04], [5.73, 1.39, 10.47], [5.73, 7.39, 10.44], [2.86, 2.95, 11.33], [2.86, 5.92, 11.25], [1.32, 1.9, 11.62], [4.41, 1.9, 11.62], [0.0, 8.34, 12.14], [1.46, 0.3, 12.44], [4.27, 0.3, 12.44], [2.87, 4.53, 12.48], [0.0, 2.71, 12.5], [0.0, 7.24, 13.5], [2.87, 9.06, 13.52], [4.27, 4.84, 13.56], [1.46, 4.84, 13.56], [0.0, 3.8, 13.87], [4.42, 6.43, 14.4], [1.31, 6.43, 14.4], [2.87, 1.41, 14.65], [2.87, 7.48, 14.66], [0.0, 2.94, 15.6], [0.0, 5.94, 15.6], [4.18, 1.9, 15.85], [1.55, 1.9, 15.85], [2.87, 8.34, 16.39], [4.33, 0.3, 16.69], [1.4, 0.3, 16.69], [0.0, 4.53, 16.73], [2.87, 2.71, 16.75], [2.87, 7.24, 17.75], [0.0, 9.06, 17.77], [1.4, 4.84, 17.81], [4.33, 4.84, 17.81], [2.87, 3.8, 18.12], [1.55, 6.43, 18.65], [4.18, 6.43, 18.65], [0.0, 1.41, 18.9], [0.0, 7.48, 18.91], [2.87, 2.94, 19.84], [2.87, 5.94, 19.85], [1.31, 1.9, 20.1], [4.42, 1.9, 20.1], [0.0, 8.34, 20.64], [1.46, 0.3, 20.94], [4.27, 0.3, 20.94], [2.87, 4.53, 20.98], [0.0, 2.71, 21.0], [0.0, 7.24, 22.0], [2.87, 9.06, 22.02], [4.27, 4.84, 22.06], [1.46, 4.84, 22.06], [5.73, 3.79, 22.36], [4.42, 6.43, 22.89], [1.31, 6.43, 22.9], [2.86, 1.37, 23.24], [2.87, 7.48, 23.17], [5.71, 2.87, 24.05], [5.72, 5.94, 24.08], [4.16, 1.87, 24.45], [1.54, 1.86, 24.44], [2.85, 8.31, 24.92], [4.31, 0.26, 25.32], [1.35, 0.21, 25.18], [5.67, 4.47, 25.12], [2.85, 2.62, 25.44], [2.77, 7.25, 26.32], [0.01, 9.0, 26.34], [1.32, 4.8, 26.13], [4.24, 4.8, 26.09], [2.78, 3.9, 26.73], [1.48, 6.27, 27.12], [4.05, 6.25, 27.08], [5.62, 7.34, 27.44], [2.76, 5.41, 28.03], [1.17, 5.08, 51.07], [3.12, 6.8, 50.13], [5.03, 5.01, 48.98], [1.31, 7.28, 47.04], [3.24, 4.53, 45.99], [5.16, 7.26, 44.94], [1.33, 4.99, 43.09], [3.24, 6.8, 42.03], [5.16, 4.99, 40.98], [1.33, 7.26, 39.13], [3.24, 4.53, 38.07], [5.16, 7.26, 37.02], [1.33, 4.99, 35.17], [3.24, 6.8, 34.11], [5.18, 4.93, 33.1], [1.68, 7.5, 31.38], [4.53, 3.17, 29.08], [5.2, 7.51, 29.55], [1.17, 0.55, 51.07], [3.12, 2.26, 50.13], [5.03, 0.48, 48.98], [1.31, 2.74, 47.04], [3.24, -0.0, 45.99], [5.16, 2.73, 44.94], [1.33, 0.46, 43.09], [3.24, 2.27, 42.03], [5.16, 0.46, 40.98], [1.33, 2.73, 39.13], [3.24, -0.0, 38.07], [5.16, 2.73, 37.02], [1.33, 0.46, 35.17], [3.24, 2.27, 34.11], [5.27, 0.38, 32.92], [2.0, 3.06, 31.76], [3.34, 0.71, 30.38], [0.91, 1.87, 27.97]], "largest_force_eV_per_A": 0.023}, "notes_on_the_results": {"warnings": ["The joined cell has rearranged, moving an atom of Te in Te by 2.2 Å, and another search could end elsewhere."]}, "run_times": ["structure search with the learned potential PET-MAD and D3 (126 atoms): 329 s on 16 vCPUs (AMD EPYC).", "r²SCAN+rVV10 potentials and edges of a bulk crystal in our DFT code, 2 runs (3 to 18 atoms): 4 to 7 s each on 16 vCPUs (AMD EPYC).", "HSE06 band edges of a bulk crystal in our DFT code, 2 runs (3 to 18 atoms): 7 to 10 s each on 16 vCPUs (AMD EPYC).", "r²SCAN+rVV10 relaxation of a slab in our DFT code, 3 runs (36 to 126 atoms): 33 to 501 s each on 16 vCPUs (AMD EPYC).", "r²SCAN+rVV10 single point of a slab in our DFT code, 3 runs (36 to 126 atoms): 25 to 187 s each on 16 vCPUs (AMD EPYC, Intel Xeon)."]}